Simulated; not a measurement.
{"formula": "Fr6SnBr8", "space_group": "R-3", "property": "Bader charges", "method": {"name": "r²SCAN+rVV10, with Bader's analysis of the density", "program": "our DFT code", "known_error": "In our tests on over 100 crystals, our DFT code's and VASP's mean charges of an element differed by 0.01 e in the median, and by about 0.3 e at most, in perchlorates, where our DFT code's match a calculation with all the electrons."}, "notes": ["Sites are numbered by element in the order of the structure's list, and are given only where an element's atoms differ by 0.05 e or more.", "A Bader charge is not an oxidation state: in a salt it's usually smaller, and in an alloy it also counts how the atoms share the space.", "Our own script averages the atoms' charges, and gives any maximum of the density on a bond between two like atoms of a non-metal or metalloid to those atoms.", "The values leave out spin–orbit coupling.", "The remaining notes are on the crystal's structure and ground state.", "Nearly all the compounds of Fr from which the hull is built are copies of like elements' compounds, so a missing competing phase is likelier than usual.", "The gap of a halide in r²SCAN+rVV10 is typically 25 to 35% too narrow, by our tests."], "structure": {"cell": {"a": 10.499, "c": 21.114}, "sites": [["Fr", "18f", 0.0181, 0.4092, 0.9169], ["Sn", "3a", 0, 0, 0], ["Br", "6c", 0, 0, 0.3455], ["Br", "18f", 0.0084, 0.2413, 0.0794]], "relaxed_in": "r²SCAN+rVV10", "starting_structure": "a guess, made by putting other elements into another crystal's structure, with its cell estimated from like compounds, by learned potentials and a fit to DFT's volumes"}, "values": {"mean_charges_e": {"Fr": 0.84, "Sn": 1.18, "Br": -0.78}, "charges_of_unlike_sites_e": {"Br1": -0.84, "Br2": -0.76}, "mean_basin_volumes_Å3": {"Fr": 43.3, "Sn": 23.7, "Br": 43.2}}, "ground_state": {"method": "r²SCAN+rVV10", "program": "our DFT code", "energy_above_hull_meV_per_atom": 41, "magnetic_order": "none"}, "notes_on_the_results": {"notes": ["The basins leave out 6% of the cell, where the density is under 0.001 electrons per bohr³."]}, "run_times": {"this_property": ["Our DFT code, r²SCAN+rVV10 single point with Bader charges (15 atoms, 4×4×4 k-mesh): 29 s on 16 vCPUs (Intel Xeon)."]}}